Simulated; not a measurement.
{"formula": "SrY7", "space_group": "Fm-3m", "property": "Bader charges", "method": {"name": "r²SCAN, with Bader's analysis of the density", "program": "our DFT code", "known_error": "In our tests on over 100 crystals, our DFT code's and VASP's mean charges of an element differed by 0.01 e in the median, and by about 0.3 e at most, in perchlorates, where our DFT code's match a calculation with all the electrons."}, "notes": ["Sites are numbered by element in the order of the structure's list, and are given only where an element's atoms differ by 0.05 e or more.", "A Bader charge is not an oxidation state: in a salt it's usually smaller, and in an alloy it also counts how the atoms share the space.", "Our own script averages the atoms' charges, and gives any maximum of the density on a bond between two like atoms of a non-metal or metalloid to those atoms.", "Electrons between the atoms, as in an electride, count as an atom's unless the density has a maximum there.", "The remaining notes are on the crystal's structure and ground state.", "r²SCAN can give a metal moments that are too large, or that the real one lacks, and can choose the wrong order."], "caution": "The crystal's structure or ground state is in some doubt; see the notes after the results.", "structure": {"cell": {"a": 10.458}, "sites": [["Y", "4a", 0, 0, 0], ["Y", "24d", 0, 0.25, 0.25], ["Sr", "4b", 0.5, 0.5, 0.5]], "relaxed_in": "r²SCAN", "starting_structure": "a guess, made by putting other elements into a known structure and scaling its cell"}, "values": {"mean_charges_e": {"Sr": 0.91, "Y": -0.08}, "charges_of_unlike_sites_e": {"Y1": 0.08, "Y2": -0.1}, "mean_basin_volumes_Å3": {"Y": 36.8, "Sr": 23.8}, "electrons_outside_the_atoms_per_formula_unit": 0.37}, "ground_state": {"method": "r²SCAN", "program": "our DFT code", "energy_above_hull_meV_per_atom": 155, "magnetic_order": "antiferromagnetic"}, "notes_on_the_results": {"notes": ["The density has maxima away from the nuclei, whose 0.37 electrons per formula unit belong to no atom.", "The remaining notes are on the crystal's structure and ground state.", "In its magnetic order, a distortion strains the crystal by up to 2.7%, which is averaged out in the structure that is given."]}, "run_times": {"this_property": ["Our DFT code, r²SCAN single point with Bader charges, 2 runs (16 atoms, 216 k-points, spin-polarised): 9.6 to 9.8 min each on 16 vCPUs (AMD EPYC)."]}}